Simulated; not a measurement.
{"reaction": "Ni(tmeda)Cl2 + SiH4 → Ni(tmeda)(SiH3)Cl + HCl", "what": "Silylation in the gas: the SiH3 of SiH4 takes the place of Cl on Ni, and that leaves with its H.", "abbreviations": {"tmeda": "tetramethylethylenediamine, C6H16N2"}, "about": "One reaction of two uncharged molecules in the gas. The first is a precursor for atomic layer or chemical vapour deposition, a fragment of one or the product of its earlier exchanges, and the other a co-reactant, etchant, by-product or radical that it may meet. Such reactions run where doses overlap, and are only analogues of those on a surface. The reaction was listed by rule, so the same pair may react faster in another way, and its molecules may never have been made. Each is taken as a monomer, though some, such as BH3 and many of Al's, dimerise. Formulas show which atoms are joined, and no multiple bonds.", "method": {"program": "PySCF 2.15.1, in Gaussian basis sets with density fitting. Elements beyond Kr have scalar-relativistic core potentials, and lighter ones no relativity.", "search": "The learned potential OrbMol-v2 searched each molecule's shapes, conformers and spins. It sought the path from random guesses with the bonds half made, and by drawing the free molecules together, and followed each saddle down on both sides. Isomers of one complex are taken to interconvert freely.", "structures": "The lowest few forms of each molecule and the lowest path's saddles were relaxed in ωB97X-D3(BJ), in def2-TZVP with def2-SVP on C and H. So were that path's intermediates, and the reactants' complex and the deepest one where the potential binds them by over 34 kJ/mol, in one whole spin. That functional also gave the harmonic vibrations (by finite differences), the dipoles, the Mayer bond orders and the Hirshfeld charges, whose free atoms are spherical, spin-restricted Hartree–Fock ones.", "energies": "Single points on those structures in def2-TZVPD, with no counterpoise correction. ωB97M-V is the main method, and each molecule has the spin that is lowest in it. Open shells are unrestricted, and so is a singlet saddle, pair's complex or molecule with a partly filled d shell, where ωB97X-D3(BJ) finds that lower. Those states were tested for stability only in that functional, from which the others start. The d⁰ molecules of Cr, Ru and Os were tested too, unless a doubt says otherwise, but are taken as open shells only where all four functionals prefer that by 8 kJ/mol or more, since exact exchange favours it. Other singlet molecules are restricted and untested. r²SCAN has no exact exchange, and usually puts barriers too low. Spin–orbit coupling is left out, but for the levels of free O, OH and halogen atoms, which are from separate first-order PBE0 runs in our DFT code.", "thermal_terms": "Ideal gases at 1 bar, of rigid rotors with unscaled harmonic vibrations, each in one conformer. The entropy of modes under about 100 cm⁻¹ is damped by Grimme's formula. All the methods share these terms.", "rates": "Transition-state theory from the free reactants over each saddle, with Eckart's tunnelling. That is in series with their meeting, as hard spheres 5 Å across, and with the products' parting, by detailed balance with such a meeting (or for a single product, with its falling apart at kT/h). They're forward rates, in the limit of high pressure, with any complex in a steady state. An error of 10 kJ/mol changes one eightfold at 300 °C. The shared entropies' error can be tenfold too, and isn't in the spread."}, "known_errors": ["Against measurements on small molecules, ωB97M-V missed three of our five marks. Its reaction enthalpies are off by 7 kJ/mol on average (8%) in 27 cases with no transition metal, which passed, and by 20 (24%) in 14 with one, which missed. Its 16 rates of abstraction are off threefold on average, which passed. Its 12 other rates are off twentyfold, and their changes between like cases by 106%, which missed. The worst are its only two of transition metals: Ti(NMe2)4 with NH3 is ten million times too slow, for no known reason, and Fe(CO)4 with H2, which changes spin, 20,000 times too fast. Its 20 activation energies are off by 7 kJ/mol (42%), which missed. In that order CCSD(T), which lacks that Ti case, is off by 6%, 16%, elevenfold, eightfold and 21%. Four more cases have no calculated rate. Nearly all the rates are of silanes and germanes, and none is of Mo, W, Ru, Rh or Ir, nor of an exchange between centres, a silylation, an addition to an oxo or a transfer of O.", "In 47 random cases with a rate, most of them small, a separate search from other random starts gave one over ten times higher in 1 (2%), by 300,000 times, and over ten times lower in 2.", "DFT refines only the potential's lowest saddle for a stage, unless that fails. "], "molecules": {"Ni(tmeda)Cl2": {"spin": "triplet", "reacting_bonds": ["Ni–Cl 2.21 Å, order 0.83"], "charges_e": ["Ni +0.28"], "dipole_D": 8.09, "symmetry_number": 2}, "SiH4": {"spin": "singlet", "reacting_bonds": ["H–Si 1.48 Å, order 0.96"], "dipole_D": 0.0, "symmetry_number": 12}, "Ni(tmeda)(SiH3)Cl": {"spin": "singlet", "other_spins_over_it_kJ_mol": {"triplet": {"ωB97M-V": 4.5, "PW6B95-D3(BJ)": 8.4, "PBE0-D3(BJ)": 0.1, "r²SCAN-D4": 24.7}}, "reacting_bonds": ["Ni–Si 2.22 Å, order 0.95"], "charges_e": ["Ni -0.04"], "dipole_D": 9.54, "symmetry_number": 1}, "HCl": {"spin": "singlet", "reacting_bonds": ["H–Cl 1.28 Å, order 0.99"], "dipole_D": 1.26, "symmetry_number": 1}}, "reaction_enthalpy_at_298_K_kJ_mol": {"ωB97M-V": 138.2, "PW6B95-D3(BJ)": 131.1, "PBE0-D3(BJ)": 133.2, "r²SCAN-D4": 109.7, "range": "28.5 kJ/mol, 22% of their mean size", "signs": "agree"}, "of_which_zero_point_kJ_mol": 0.0, "reaction_entropy_at_298_K_J_mol_K": -15.1, "ωB97M-V_reaction_free_energy_at_1_bar_kJ_mol": {"100 °C": 143.8, "200 °C": 145.1, "300 °C": 146.2, "400 °C": 147.2}, "paths": [{"whole_spin": "singlet", "tries": 176, "path": "The lowest found. A lower one may exist.", "stages": [{"saddle_between": "the reactants' complex and the products' complex, by descents on the potential, whose saddle is like this one", "imaginary_mode_cm-1": "565i", "enthalpy_over_the_free_reactants_at_298_K_kJ_mol": {"ωB97M-V": 155.2, "PW6B95-D3(BJ)": 138.8, "PBE0-D3(BJ)": 136.1, "r²SCAN-D4": 96.6, "range": "58.6 kJ/mol, 45% of their mean size", "signs": "agree"}, "of_which_zero_point_kJ_mol": 4.7, "entropy_at_298_K_J_mol_K": -171.1, "parting": ["Ni–Cl 2.66 Å, order 0.32", "H–Si 1.81 Å, order 0.28"], "forming": ["Ni–Si 2.31 Å, order 0.69", "H–Cl 1.80 Å, order 0.30"], "other_bonds_between_the_two": ["Ni–H 1.54 Å, order 0.36", "Cl–Si 2.74 Å, order 0.20"], "charge_on_the_first_reactants_atoms_e": 0.01, "structure_Å": "Ni 0.00 0.00 0.00; C -1.73 -1.99 -0.93; H -1.16 -1.87 -1.86; H -2.22 -2.99 -0.91; H -2.49 -1.20 -0.90; N -0.84 -1.84 0.24; C -1.62 -2.01 1.48; H -0.98 -1.81 2.35; H -2.02 -3.04 1.54; H -2.45 -1.29 1.49; C 0.26 -2.83 0.19; H -0.09 -3.78 -0.25; H 0.57 -3.05 1.22; C 1.41 -2.26 -0.61; H 1.12 -2.12 -1.66; H 2.29 -2.94 -0.57; N 1.77 -0.92 -0.09; C 2.82 -0.36 -0.98; H 3.12 0.63 -0.62; H 2.41 -0.25 -1.99; H 3.70 -1.03 -0.99; C 2.30 -0.98 1.28; H 2.63 0.02 1.58; H 1.53 -1.30 1.99; H 3.16 -1.67 1.34; Cl 0.06 0.48 -2.62; Cl -1.79 1.08 0.59; Si 0.74 2.13 0.49; H 0.05 3.33 -0.03; H 2.20 2.31 0.19; H 0.43 1.11 -0.97; H 0.68 2.05 1.97"}]}, {"whole_spin": "triplet", "tries": 144, "path": "The lowest found. A lower one may exist.", "stages": [{"saddle_between": "the reactants' complex and the products' complex, by descents in DFT", "imaginary_mode_cm-1": "78i", "enthalpy_over_the_free_reactants_at_298_K_kJ_mol": {"ωB97M-V": 152.2, "PW6B95-D3(BJ)": 141.2, "PBE0-D3(BJ)": 129.6, "r²SCAN-D4": 125.7, "range": "26.5 kJ/mol, 19% of their mean size", "signs": "agree"}, "of_which_zero_point_kJ_mol": -0.7, "entropy_at_298_K_J_mol_K": -147.7, "parting": ["Ni–Cl 2.99 Å, order 0.20", "H–Si 2.16 Å, order 0.16"], "forming": ["Ni–Si 2.39 Å, order 0.83", "H–Cl 1.38 Å, order 0.71"], "charge_on_the_first_reactants_atoms_e": 0.13, "spin_on_them": 1.88, "structure_Å": "Ni 0.00 0.00 0.00; C -0.51 -2.94 0.15; H 0.54 -3.10 -0.14; H -0.88 -3.83 0.69; H -1.10 -2.79 -0.76; N -0.60 -1.74 1.01; C 0.27 -1.93 2.18; H -0.01 -2.85 2.72; H 1.32 -1.99 1.85; H 0.20 -1.06 2.85; C -1.99 -1.50 1.43; H -2.25 -2.13 2.30; H -2.66 -1.81 0.61; C -2.21 -0.03 1.75; H -3.24 0.13 2.11; H -1.52 0.29 2.54; N -1.93 0.81 0.57; C -3.00 0.69 -0.43; H -2.76 1.31 -1.31; H -3.10 -0.35 -0.78; H -3.97 1.02 -0.01; C -1.84 2.23 0.97; H -1.59 2.84 0.09; H -2.80 2.58 1.39; H -1.04 2.35 1.71; Cl 1.22 1.15 1.49; Cl -1.02 -0.74 -2.70; Si 2.06 -0.69 -1.00; H 0.11 -0.66 -1.93; H 2.93 0.48 -1.32; H 2.72 -1.47 0.09; H 2.16 -1.59 -2.19"}], "lowest_complexes_found": [{"what": "the products' complex", "enthalpy_over_the_free_reactants_at_298_K_kJ_mol": {"ωB97M-V": 109.4, "PW6B95-D3(BJ)": 104.8, "PBE0-D3(BJ)": 94.7, "r²SCAN-D4": 96.7, "range": "14.7 kJ/mol, 14% of their mean size", "signs": "agree"}, "entropy_at_298_K_J_mol_K": -125.3, "parting": ["Ni–Cl 3.63 Å, order 0.06", "H–Si 4.22 Å, order 0.00"], "forming": ["Ni–Si 2.35 Å, order 0.93", "H–Cl 1.31 Å, order 0.88"], "charge_on_the_first_reactants_atoms_e": 0.16, "spin_on_them": 1.85}]}], "rates": {"whole_spin": "triplet", "°C": [100, 200, 300, 400], "log10_rate_constant_cm3_per_molecule_and_s": {"ωB97M-V": [-35.5, -30.8, -27.7, -25.5], "PW6B95-D3(BJ)": [-33.9, -29.6, -26.7, -24.6], "PBE0-D3(BJ)": [-32.3, -28.3, -25.6, -23.7], "r²SCAN-D4": [-31.7, -27.8, -25.3, -23.4], "range": [3.8, 3.0, 2.4, 2.1]}, "ωB97M-V_log10_chance_per_collision": [-26.1, -21.4, -18.4, -16.2], "ωB97M-V_limited_at_300_°C_by": "a saddle", "ωB97M-V_tunnelling_factor_at_the_highest_saddle": [1.0, 1.0, 1.0, 1.0]}, "doubts": ["Some of these results are doubtful; see the notes after them."], "notes_on_the_results": {"doubts": ["The rate is the triplet path's, which the products in their lowest spins can reach only by a change of spin. That crossing wasn't calculated, and can make it far slower, unless they can first form in that spin at little cost."]}, "run_times": ["search over shapes, conformers and spins, with the learned potential OrbMol-v2, 2 runs (27 to 30 atoms): 150 to 174 s each on 16 vCPUs (AMD EPYC).", "ωB97X-D3(BJ) relaxations and vibrations, and single points in four functionals, in PySCF, 2 runs (27 to 30 atoms): 5,583 to 8,858 s each on 16 vCPUs (AMD EPYC, Intel Xeon).", "search over shapes, conformers and spins, with the learned potential OrbMol-v2, 2 runs (2 to 5 atoms): 10 to 13 s each on 4 vCPUs (AMD EPYC, Intel Xeon).", "ωB97X-D3(BJ) relaxations and vibrations, and single points in four functionals, in PySCF, 2 runs (2 to 5 atoms): 8 to 24 s each on 4 vCPUs (AMD EPYC).", "search for a reaction's path, with the learned potential OrbMol-v2, 4 runs (32 atoms): 784 to 2,323 s each on 16 vCPUs (AMD EPYC, Intel Xeon).", "ωB97X-D3(BJ) saddle search and vibrations, and single points in four functionals, in PySCF (32 atoms): 7,943 s on 16 vCPUs (AMD EPYC).", "a saddle search in PySCF, with no result as it passed its time limit: 60,004 s on 16 vCPUs (AMD EPYC).", "ωB97X-D3(BJ) saddle search and vibrations, and single points in four functionals, in PySCF (32 atoms): 24,764 s on 32 vCPUs (AMD EPYC).", "ωB97X-D3(BJ) relaxation of a complex, its vibrations, and single points in four functionals, in PySCF (32 atoms): 14,682 s on 16 vCPUs (AMD EPYC)."]}